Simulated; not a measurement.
{"material": "amorphous Al₅₄Sc₂₃Si₂₃ oxide", "family": "silicate, aluminate and oxynitride glasses", "design": {"Al": 54, "Mg": 0, "Sr": 0, "La": 0, "Y": 0, "Sc": 23, "Ta": 0, "Ti": 0, "nitrogen": 0}, "nominal_atomic_percent": {"Al": 20.65, "Sc": 8.79, "Si": 8.79, "O": 61.76}, "method": "One small cell of this glass, which a learned potential quenched from the melt. r²SCAN in the DFT code relaxed the atoms without spin, in a cell whose volume the potential had set, and HSE06 was run on the result. A gap lies between a cell's highest filled and lowest empty levels at Γ, so tail and defect states count. The formation energy is from the elements' crystals and O₂ and N₂ molecules, with no correction. The quench is many orders of magnitude faster than any real melt's, and the glass has no hydrogen or pores, so a deposited film may be denser or lighter. This composition may crystallise or unmix when it is really melted.", "check_against_measurements": "None of these values has been checked against measurements.", "atoms_in_the_cell": {"Al": 17, "O": 50, "Sc": 7, "Si": 7}, "shows_crystalline_order": false, "formation_energy_ev_per_atom": -3.188, "r2scan_gap_ev": 3.906, "hse06_gap_ev": 5.105, "relaxation": {"converged": true, "steps": 8, "energy_change_ev": -0.11, "largest_force_left_ev_per_angstrom": 0.032}, "structure_from_the_learned_potential": {"cubic_cell_side_angstrom": 9.966, "positions_angstrom": {"Al": [[7.971, 9.176, 4.381], [5.468, 8.31, 5.399], [0.134, 5.829, 8.192], [1.954, 2.843, 9.851], [4.856, 4.346, 0.224], [0.222, 1.126, 4.892], [6.633, 3.405, 5.363], [3.427, 8.375, 7.722], [0.468, 8.42, 6.418], [5.267, 2.474, 7.723], [0.827, 0.012, 8.839], [1.647, 6.751, 3.707], [2.194, 2.072, 6.821], [7.287, 4.746, 8.961], [2.993, 5.796, 9.191], [5.302, 5.666, 7.098], [7.288, 3.934, 2.139]], "O": [[4.024, 8.909, 6.165], [2.677, 8.976, 2.463], [0.752, 9.735, 0.619], [8.822, 5.705, 9.42], [9.202, 9.565, 8.248], [5.446, 4.174, 8.418], [0.364, 0.121, 3.107], [0.293, 4.288, 7.477], [8.033, 3.271, 8.286], [6.61, 4.521, 0.608], [4.151, 6.058, 0.53], [8.095, 7.708, 3.552], [2.443, 1.925, 1.384], [0.639, 3.631, 0.782], [5.458, 9.632, 1.285], [8.241, 2.532, 1.905], [1.708, 8.875, 7.712], [6.663, 9.331, 8.696], [5.415, 6.618, 5.539], [5.188, 4.267, 5.921], [1.905, 3.495, 5.829], [5.458, 1.537, 9.246], [4.089, 9.045, 9.197], [6.934, 9.088, 5.833], [3.365, 6.483, 3.381], [4.371, 1.234, 3.193], [6.482, 1.985, 6.449], [1.344, 6.224, 9.433], [1.814, 0.805, 5.565], [6.721, 6.258, 8.06], [3.041, 3.501, 3.516], [1.534, 7.936, 5.021], [8.352, 5.425, 2.289], [0.999, 5.14, 3.774], [5.945, 6.508, 2.631], [3.124, 4.037, 9.399], [7.71, 7.632, 0.892], [9.382, 1.928, 6.371], [0.757, 7.401, 2.227], [4.994, 8.862, 3.73], [7.085, 0.421, 3.415], [6.382, 3.835, 3.663], [1.45, 1.691, 8.544], [9.349, 9.568, 5.454], [4.689, 3.303, 1.595], [3.808, 1.869, 7.156], [9.547, 7.162, 7.24], [8.146, 4.146, 5.792], [3.745, 6.555, 7.766], [0.529, 2.551, 3.813]], "Sc": [[0.093, 5.532, 1.133], [0.017, 1.927, 1.88], [4.904, 5.266, 4.066], [7.96, 7.73, 8.856], [7.766, 0.492, 7.132], [4.305, 7.538, 1.93], [2.931, 9.466, 4.532]], "Si": [[3.612, 2.463, 2.381], [5.61, 0.18, 2.853], [7.525, 6.872, 2.305], [5.411, 9.934, 9.557], [1.586, 3.728, 4.294], [8.988, 3.426, 6.967], [1.087, 9.026, 2.048]]}}, "structure_relaxed_by_dft": {"cubic_cell_side_angstrom": 9.966, "positions_angstrom": {"Al": [[7.954, 9.179, 4.366], [5.469, 8.323, 5.403], [0.125, 5.819, 8.145], [1.949, 2.858, 9.854], [4.865, 4.353, 0.204], [0.231, 1.126, 4.898], [6.598, 3.404, 5.362], [3.445, 8.362, 7.735], [0.42, 8.471, 6.482], [5.286, 2.437, 7.77], [0.859, 0.003, 8.849], [1.624, 6.754, 3.746], [2.241, 2.042, 6.848], [7.284, 4.712, 8.951], [2.982, 5.785, 9.168], [5.299, 5.649, 7.085], [7.285, 3.941, 2.144]], "O": [[4.036, 8.914, 6.185], [2.663, 8.995, 2.498], [0.758, 9.685, 0.617], [8.821, 5.675, 9.384], [9.274, 9.568, 8.143], [5.454, 4.154, 8.404], [0.345, 0.135, 3.102], [0.278, 4.294, 7.42], [8.046, 3.245, 8.283], [6.61, 4.519, 0.607], [4.146, 6.07, 0.495], [8.067, 7.722, 3.525], [2.431, 1.941, 1.374], [0.632, 3.666, 0.78], [5.492, 9.596, 1.295], [8.26, 2.543, 1.926], [1.738, 8.856, 7.738], [6.693, 9.323, 8.691], [5.435, 6.632, 5.54], [5.148, 4.285, 5.883], [1.996, 3.455, 5.857], [5.492, 1.522, 9.297], [4.125, 9.029, 9.204], [6.939, 9.096, 5.832], [3.349, 6.508, 3.375], [4.396, 1.263, 3.147], [6.478, 1.988, 6.465], [1.334, 6.227, 9.388], [1.812, 0.782, 5.594], [6.713, 6.236, 8.057], [3.025, 3.492, 3.505], [1.506, 7.958, 5.055], [8.353, 5.438, 2.275], [1.024, 5.151, 3.925], [5.928, 6.522, 2.598], [3.118, 4.035, 9.363], [7.741, 7.619, 0.865], [9.362, 1.936, 6.349], [0.753, 7.398, 2.246], [4.975, 8.874, 3.743], [7.064, 0.429, 3.42], [6.364, 3.851, 3.656], [1.456, 1.688, 8.56], [9.322, 9.594, 5.431], [4.669, 3.337, 1.579], [3.839, 1.801, 7.215], [9.516, 7.16, 7.234], [8.101, 4.153, 5.796], [3.741, 6.547, 7.752], [0.536, 2.568, 3.848]], "Sc": [[0.056, 5.563, 1.064], [0.04, 1.98, 1.913], [4.908, 5.293, 4.082], [7.933, 7.693, 8.824], [7.786, 0.516, 7.111], [4.275, 7.526, 1.916], [2.913, 9.429, 4.569]], "Si": [[3.608, 2.483, 2.358], [5.596, 0.174, 2.852], [7.515, 6.879, 2.28], [5.445, 9.914, 9.575], [1.614, 3.72, 4.349], [8.965, 3.435, 6.948], [1.083, 9.033, 2.069]]}}, "run_times": ["a learned potential's quench at 7 K/ps in LAMMPS, 4 melts to a run, 4 runs (400 atoms): 3,235 to 3,305 s each on 4 vCPUs (Intel Xeon).", "a learned potential's quench of 6 small cells in LAMMPS (81 atoms): 215 s on 4 vCPUs (Intel Xeon).", "r²SCAN relaxation, 6 runs (81 atoms): 21 to 32 s each on 16 vCPUs (AMD EPYC, Intel Xeon).", "r²SCAN single point, 6 runs (81 atoms): 5 to 10 s each on 16 vCPUs (AMD EPYC, Intel Xeon).", "HSE06 single point, 6 runs (81 atoms): 11 to 21 s each on 16 vCPUs (AMD EPYC, Intel Xeon)."]}